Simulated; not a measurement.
{"material": "R-3m PdCoO₂(01-12) on C2/c Y₂SiO₅(10-1)", "family": "metals on semiconductors and insulators", "design": {"substrate": "Y2SiO5", "film": "PdCoO2", "fit": 1}, "method": "One abrupt interface between two stoichiometric slabs in vacuum, at 0 K, with the film strained to the substrate. Indices are on the axes of each space group's standard setting. Each crystal was relaxed beforehand in r²SCAN+rVV10 in VASP. The learned potential PET-MAD ranked its faces and endings, and with D3 chose the arrangement, and but for magnetic metals and some other magnets set the film's thinning and inner displacements and each slab's far face, which DFT holds as they are. r²SCAN+rVV10 in our DFT code (PAW, 480 eV, dipole correction) relaxed up to 6 Å on each side of the interface, and the same atoms of each slab alone, for up to three pairs of endings. The values are those of the pair with the highest work of separation less the cost of its two cuts, which is the potential's less what the bare slabs gain in DFT. Band edges are those of the unstrained bulk crystals in HSE06, plus any spin–orbit shift from r²SCAN in VASP, lined up by the atoms' potentials in each slab's middle, and followed to the interface along any field there.", "check_against_measurements": {"summary": "The barriers were compared with published measurements on 249 pairs, whatever face was measured and with a pair's two barriers related by its measured gap, and were 0.45 eV off for electrons and 0.53 for holes (root mean square), with the largest misses on wide gaps. Their differences between two substrates under one metal beat predicting none, though for electrons only narrowly without the gaps of over 5 eV, but those between two metals on one substrate didn't: they were 0.44 eV off against 0.38, though 70% of those measured at 0.2 eV or more had the right sign. The works were compared with those of 62 pairs, mostly from liquid drops on ceramics or glass and then raised by 28% (the median by which the solid metals' calculated surface energies exceed their liquids' measured surface tensions), and were 0.76 J/m² too high on average, most of all on nitrides, SiC and diamond, and their differences were worse than predicting none (1.04 against 0.54 J/m²). The dipole is unchecked. Where two metals' barriers were calculated to differ by 0.65 eV or more, the measured difference was typically a third of that, so a ranking of metals is the calculation's, and may not hold in real contacts. The 25 electron barriers that were calculated at 0.6 eV or less, with 1.5 eV or more for holes, were 0.5 eV too low on average. About a fifth of the library was added after this comparison: most of its magnets, ordered alloys and semimetals, every crystal of over 24 atoms, and those with Pr, Nd or a noble gas. Eleven electron barriers with those metals, seven of them Cr's, were then 0.77 eV off, or 0.43 without Cr on BN, which was 2.2 eV too low. Three more were stopped unfinished.", "properties": {"electron barrier": {"bar": "missed, with an error in a change of substrate of 0.63 eV, against a bar of 0.40 and 1.31 for predicting no change", "least_change_taken_as_resolved": "0.65 eV"}, "hole barrier": {"bar": "missed, with an error in a change of substrate of 0.80 eV, against a bar of 0.40 and 1.71 for predicting no change", "least_change_taken_as_resolved": "0.8 eV"}}, "failed": {"a barrier's change between two metals on one substrate": "an error of 0.44 eV, against a bar of 0.40 and 0.38 for predicting no change", "work of separation": "an error in a change of 1.04 J/m², against a bar of 0.45 and 0.54 for predicting no change"}}, "warnings": ["Only those faces of Y₂SiO₅ that have small cells were tried, so it may have one of lower energy.", "Nothing tests whether the two crystals would react, or whether this interface could be grown. Other faces, endings or oxygen contents can give very different values."], "caution": "Some of these results are doubtful; see the notes after them.", "substrate": {"formula": "Y2SiO5", "space_group": "C2/c", "lattice_lengths_A": [14.412, 6.704, 10.377], "face": "(10-1)", "cells_in_the_ending": 1, "outer_planes_before_relaxing": "O₄, Y₂ at 0.4 Å, Si₂O₂ at 1.0 Å, Y₂O₂ at 1.7 Å", "hse06_gap_eV": 6.56, "r2scan_rvv10_gap_without_spin_orbit_coupling_eV": 5.42, "spin_orbit_coupling_included": true, "bare_ionisation_energy_eV": 8.19, "bare_electron_affinity_eV": 1.63}, "film": {"formula": "PdCoO2", "space_group": "R-3m", "lattice_lengths_A": [2.817, 2.817, 17.74], "face": "(01-12)", "cells_in_the_ending": 1, "outer_planes_before_relaxing": "O, PdCo at 0.5 Å, O at 1.1 Å, O at 2.4 Å", "note": "The lattice lengths are the unstrained crystal's, and the bare levels the strained film's.", "bare_work_function_eV": 5.11}, "fit": "5 cells of PdCoO₂(01-12) on 1 of Y₂SiO₅(10-1), with [20-2-1] along [010], in 83.7 Å² and 228 atoms; the film is strained by +2.0% and −5.0% in the plane and +1.7% along its normal", "values": {"electron_barrier_eV": 3.2, "hole_barrier_eV": 3.36, "work_of_separation_J_per_m2": 1.35, "shortest_distance_across_A": 1.92, "interface_dipole_eV": 0.28}, "standard_errors": {}, "definitions": {"electron_barrier_eV": "The substrate's conduction edge less the Fermi level.", "hole_barrier_eV": "The Fermi level less the substrate's valence edge.", "work_of_separation_J_per_m2": "The energy to part the interface into two relaxed slabs, with the film still strained.", "shortest_distance_across_A": "The shortest distance between an atom of the substrate and one of the film.", "interface_dipole_eV": "How far joining raises the film's levels against the substrate's, from where a common vacuum level puts them."}, "search": ["the learned potential PET-MAD, with D3's dispersion, relaxed 32 placings of 2 pairs of endings, and has a work of separation of 1.41 J/m² for this one", "Y₂SiO₅ ends, before relaxing and in one cell of its face, in O₄, Y₂ at 0.4 Å, Si₂O₂ at 1.0 Å, Y₂O₂ at 1.7 Å", "PdCoO₂ ends, before relaxing and in one cell of its face, in O, PdCo at 0.5 Å, O at 1.1 Å, O at 2.4 Å"], "other_endings": ["in the same DFT with Y₂SiO₅ ending in O₂, Y₂O₂ at 0.4 Å, Si₂O₂ at 1.2 Å, Y₂O₂ at 1.8 Å, which ranks 0.20 J/m² behind: electron barrier 3.47 eV, hole barrier 3.09 eV, dipole +1.02 eV and work of separation 1.28 J/m² (its joined cell's furthest atom, of Y, moved 0.86 Å)"], "bonding": "shortest distance across 1.92 Å (Co–O, the film's atom first); contacts within 1.17 times their covalent radii and 0.7 Å of both atoms' shortest: Co–O 3.6 per nm² at 1.92–2.02 Å, Pd–O 1.2 per nm² at 2.18 Å, O–Y 4.8 per nm² at 2.28–2.97 Å, Co–Y 1.2 per nm² at 2.95 Å, Pd–Y 3.6 per nm² at 3.23–3.42 Å", "structure": {"cell_A": [[6.704, 0.0, 0.0], [0.0, 12.488, 0.0], [0.0, 0.0, 44.8]], "symbols": "O O O O Y Y O O Si Si Y Y O O O O O O O O Y Y Si Si O O Y Y O O O O O O O O Y Y O O Si Si Y Y O O O O O O O O Y Y Si Si O O Y Y O O O O O O O O Y Y O O Si Si Y Y O O O O O O O O Y Y Si Si O O Y Y O O O O O O O O Y Y O O Si Si Y Y O O O O O O O O Y Y Si Si O O Y Y O O O O O Co Pd O O Co Pd O O Co Pd O O Co Pd O O Co Pd O O Co Pd O O Co Pd O O Co Pd O O Co Pd O O Co Pd O O Co Pd O O Co Pd O O Co Pd O O Co Pd O O Co Pd O O Co Pd O O Co Pd O O Co Pd O O Co Pd O O Co Pd O O Co Pd O O Co Pd O O Co Pd O O Co Pd O O Co Pd O", "substrate_atoms": 128, "positions_from_the_learned_potential_A": [[1.58, 6.9, 6.83], [1.78, 0.65, 6.82], [0.39, 9.42, 6.66], [2.98, 3.18, 6.69], [1.71, 4.81, 7.39], [1.65, 11.05, 7.38], [3.74, 10.59, 7.62], [6.33, 4.35, 7.62], [0.77, 8.1, 7.53], [2.59, 1.86, 7.54], [5.97, 2.32, 8.33], [4.08, 8.55, 8.33], [1.82, 8.75, 8.65], [1.52, 2.51, 8.65], [3.91, 1.32, 8.37], [6.14, 7.56, 8.35], [6.33, 0.09, 9.02], [3.73, 6.33, 9.02], [1.38, 5.3, 9.6], [1.97, 11.54, 9.6], [4.23, 11.78, 9.43], [5.83, 5.54, 9.42], [2.75, 5.92, 10.26], [0.6, 12.17, 10.26], [5.97, 3.35, 10.21], [4.09, 9.59, 10.21], [1.71, 9.34, 10.79], [1.65, 3.1, 10.79], [3.37, 4.61, 10.99], [6.68, 10.86, 10.99], [2.44, 7.16, 11.23], [0.92, 0.92, 11.23], [4.31, 12.09, 11.75], [5.74, 5.85, 11.74], [3.34, 2.12, 12.03], [0.01, 8.36, 12.03], [4.99, 9.9, 12.22], [5.06, 3.65, 12.22], [0.65, 3.32, 12.7], [2.7, 9.57, 12.7], [3.96, 0.81, 12.77], [6.09, 7.05, 12.77], [2.5, 7.41, 13.44], [0.85, 1.17, 13.44], [5.29, 1.43, 13.52], [4.77, 7.67, 13.52], [0.44, 6.56, 13.92], [2.91, 0.32, 13.92], [2.91, 5.28, 14.12], [0.44, 11.52, 14.12], [4.77, 10.41, 14.52], [5.29, 4.16, 14.52], [0.85, 4.43, 14.59], [2.5, 10.67, 14.59], [6.09, 11.03, 15.27], [3.96, 4.79, 15.27], [2.7, 8.52, 15.34], [0.65, 2.27, 15.34], [5.06, 1.94, 15.82], [4.99, 8.19, 15.82], [0.01, 9.72, 16.01], [3.34, 3.47, 16.01], [5.72, 12.25, 16.26], [4.33, 6.0, 16.26], [0.98, 4.72, 16.85], [2.37, 10.96, 16.85], [6.7, 7.25, 17.1], [3.36, 1.0, 17.1], [1.64, 2.53, 17.29], [1.71, 8.78, 17.29], [4.0, 8.45, 17.77], [6.06, 2.2, 17.77], [0.61, 5.93, 17.84], [2.74, 12.18, 17.84], [5.86, 0.05, 18.51], [4.2, 6.29, 18.51], [1.94, 6.56, 18.58], [1.41, 0.31, 18.58], [3.79, 11.69, 18.99], [6.27, 5.44, 18.99], [6.27, 10.4, 19.19], [3.79, 4.16, 19.19], [1.41, 3.05, 19.59], [1.94, 9.29, 19.59], [4.2, 9.55, 19.66], [5.86, 3.31, 19.66], [2.74, 3.67, 20.33], [0.61, 9.91, 20.33], [6.06, 1.16, 20.4], [4.0, 7.4, 20.4], [1.71, 7.07, 20.88], [1.64, 0.82, 20.88], [3.38, 2.35, 21.06], [6.67, 8.58, 21.03], [2.37, 4.87, 21.33], [0.98, 11.13, 21.33], [4.25, 9.79, 21.91], [5.83, 3.53, 21.89], [3.25, 12.33, 22.26], [0.06, 6.09, 22.21], [4.98, 7.61, 22.31], [5.09, 1.36, 22.31], [0.68, 1.19, 22.92], [2.67, 7.35, 22.89], [4.0, 11.02, 22.9], [6.06, 4.77, 22.87], [2.36, 5.21, 23.61], [1.02, 11.52, 23.63], [5.41, 11.69, 23.41], [4.65, 5.37, 23.43], [0.21, 4.42, 24.22], [3.14, 10.61, 24.23], [2.66, 3.08, 24.38], [0.61, 9.34, 24.05], [4.99, 8.02, 24.57], [5.07, 1.88, 24.52], [0.66, 2.18, 24.97], [2.58, 8.36, 24.92], [6.26, 8.88, 25.19], [3.8, 2.5, 25.36], [3.04, 6.24, 25.4], [0.45, 0.09, 25.49], [4.98, 12.17, 25.63], [5.08, 5.84, 25.61], [0.4, 7.81, 26.06], [3.12, 1.2, 26.12], [5.71, 10.12, 26.0], [4.38, 3.7, 26.27], [5.51, 10.76, 38.14], [5.72, 9.05, 37.53], [3.83, 11.51, 37.49], [0.71, 9.76, 37.01], [5.34, 9.26, 35.74], [0.26, 10.0, 35.17], [3.61, 10.01, 35.15], [0.55, 8.25, 34.58], [6.49, 10.26, 33.35], [0.08, 8.51, 32.78], [4.77, 11.0, 32.78], [1.7, 9.25, 32.18], [6.29, 8.77, 30.97], [1.21, 9.51, 30.35], [4.55, 9.51, 30.4], [2.83, 10.26, 29.78], [0.73, 9.73, 28.52], [2.38, 10.5, 27.99], [5.67, 10.53, 28.12], [3.95, 11.32, 27.46], [0.15, 0.77, 38.14], [0.36, 11.55, 37.53], [5.17, 1.52, 37.49], [2.05, 12.26, 37.01], [6.68, 11.76, 35.74], [1.6, 0.01, 35.17], [4.95, 0.02, 35.15], [1.89, 10.75, 34.58], [1.13, 0.27, 33.35], [1.42, 11.01, 32.78], [6.11, 1.01, 32.78], [3.05, 11.75, 32.18], [0.92, 11.27, 30.96], [2.55, 12.01, 30.37], [5.9, 12.01, 30.37], [4.18, 0.27, 29.76], [2.06, 12.29, 28.56], [3.67, 0.61, 27.97], [0.35, 0.56, 28.02], [5.34, 1.28, 27.36], [1.49, 3.27, 38.14], [1.7, 1.56, 37.53], [6.51, 4.01, 37.49], [3.4, 2.27, 37.01], [1.31, 1.77, 35.74], [2.94, 2.51, 35.17], [6.29, 2.52, 35.15], [3.23, 0.76, 34.58], [2.47, 2.77, 33.35], [2.76, 1.02, 32.78], [0.75, 3.51, 32.78], [4.39, 1.75, 32.19], [2.29, 1.27, 30.97], [3.92, 2.02, 30.38], [0.55, 2.01, 30.39], [5.56, 2.76, 29.77], [3.44, 2.35, 28.6], [5.09, 3.07, 27.94], [1.7, 3.06, 28.06], [0.03, 3.76, 27.29], [2.83, 5.76, 38.14], [3.04, 4.05, 37.53], [1.15, 6.51, 37.49], [4.74, 4.77, 37.01], [2.66, 4.27, 35.74], [4.28, 5.01, 35.17], [0.93, 5.01, 35.15], [4.57, 3.26, 34.58], [3.81, 5.27, 33.35], [4.1, 3.51, 32.78], [2.09, 6.01, 32.78], [5.73, 4.25, 32.21], [3.64, 3.77, 30.98], [5.26, 4.51, 30.4], [1.9, 4.51, 30.47], [0.18, 5.26, 29.92], [4.83, 4.79, 28.59], [6.56, 5.42, 28.1], [3.05, 5.52, 28.11], [1.35, 6.15, 27.53], [4.17, 8.26, 38.14], [4.38, 6.55, 37.53], [2.49, 9.01, 37.49], [6.08, 7.26, 37.01], [4.0, 6.76, 35.74], [5.63, 7.51, 35.17], [2.27, 7.51, 35.15], [5.91, 5.76, 34.58], [5.15, 7.77, 33.35], [5.44, 6.01, 32.78], [3.43, 8.51, 32.78], [0.37, 6.76, 32.2], [4.95, 6.27, 30.98], [6.58, 7.02, 30.39], [3.22, 7.03, 30.4], [1.5, 7.77, 29.75], [6.11, 7.21, 28.56], [1.03, 7.93, 27.91], [4.34, 7.97, 27.99], [2.65, 8.78, 27.27]], "relaxed_positions_A": [[1.58, 6.9, 6.83], [1.78, 0.65, 6.82], [0.39, 9.42, 6.66], [2.98, 3.18, 6.69], [1.71, 4.81, 7.39], [1.65, 11.05, 7.38], [3.74, 10.59, 7.62], [6.33, 4.35, 7.62], [0.77, 8.1, 7.53], [2.59, 1.86, 7.54], [5.97, 2.32, 8.33], [4.08, 8.55, 8.33], [1.82, 8.75, 8.65], [1.52, 2.51, 8.65], [3.91, 1.32, 8.37], [6.14, 7.56, 8.35], [6.33, 0.09, 9.02], [3.73, 6.33, 9.02], [1.38, 5.3, 9.6], [1.97, 11.54, 9.6], [4.23, 11.78, 9.43], [5.83, 5.54, 9.42], [2.75, 5.92, 10.26], [0.6, 12.17, 10.26], [5.97, 3.35, 10.21], [4.09, 9.59, 10.21], [1.71, 9.34, 10.79], [1.65, 3.1, 10.79], [3.37, 4.61, 10.99], [6.68, 10.86, 10.99], [2.44, 7.16, 11.23], [0.92, 0.92, 11.23], [4.31, 12.09, 11.75], [5.74, 5.85, 11.74], [3.34, 2.12, 12.03], [0.01, 8.36, 12.03], [4.99, 9.9, 12.22], [5.06, 3.65, 12.22], [0.65, 3.32, 12.7], [2.7, 9.57, 12.7], [3.96, 0.81, 12.77], [6.09, 7.05, 12.77], [2.5, 7.41, 13.44], [0.85, 1.17, 13.44], [5.29, 1.43, 13.52], [4.77, 7.67, 13.52], [0.44, 6.56, 13.92], [2.91, 0.32, 13.92], [2.91, 5.28, 14.12], [0.44, 11.52, 14.12], [4.77, 10.41, 14.52], [5.29, 4.16, 14.52], [0.85, 4.43, 14.59], [2.5, 10.67, 14.59], [6.09, 11.03, 15.27], [3.96, 4.79, 15.27], [2.7, 8.52, 15.34], [0.65, 2.27, 15.34], [5.06, 1.94, 15.82], [4.99, 8.19, 15.82], [0.01, 9.72, 16.01], [3.34, 3.47, 16.01], [5.72, 12.25, 16.26], [4.33, 6.0, 16.26], [0.98, 4.72, 16.85], [2.37, 10.96, 16.85], [6.7, 7.25, 17.1], [3.36, 1.0, 17.1], [1.64, 2.53, 17.29], [1.71, 8.78, 17.29], [4.0, 8.45, 17.77], [6.06, 2.2, 17.77], [0.61, 5.93, 17.84], [2.74, 12.18, 17.84], [5.86, 0.05, 18.51], [4.2, 6.29, 18.51], [1.94, 6.56, 18.58], [1.41, 0.31, 18.58], [3.79, 11.69, 18.99], [6.27, 5.44, 18.99], [6.27, 10.4, 19.19], [3.79, 4.16, 19.19], [1.41, 3.05, 19.59], [1.94, 9.29, 19.59], [4.2, 9.55, 19.66], [5.86, 3.31, 19.66], [2.74, 3.67, 20.33], [0.61, 9.91, 20.33], [6.06, 1.16, 20.4], [4.0, 7.4, 20.4], [1.71, 7.07, 20.88], [1.64, 0.82, 20.88], [3.38, 2.35, 21.06], [6.67, 8.58, 21.03], [2.37, 4.88, 21.33], [0.97, 11.14, 21.32], [4.24, 9.79, 21.91], [5.83, 3.54, 21.9], [3.24, 12.33, 22.26], [0.06, 6.09, 22.21], [4.97, 7.62, 22.32], [5.08, 1.36, 22.31], [0.69, 1.19, 22.9], [2.67, 7.36, 22.88], [4.0, 11.02, 22.9], [6.05, 4.78, 22.87], [2.35, 5.22, 23.6], [1.02, 11.51, 23.62], [5.41, 11.7, 23.39], [4.64, 5.38, 23.43], [0.2, 4.43, 24.23], [3.15, 10.61, 24.24], [2.68, 3.09, 24.38], [0.62, 9.33, 24.05], [5.0, 8.01, 24.58], [5.07, 1.87, 24.52], [0.67, 2.17, 24.94], [2.59, 8.36, 24.91], [6.26, 8.88, 25.2], [3.81, 2.49, 25.37], [3.03, 6.24, 25.39], [0.45, 0.09, 25.45], [4.99, 12.17, 25.62], [5.05, 5.83, 25.63], [0.41, 7.83, 26.09], [3.14, 1.2, 26.13], [5.71, 10.14, 25.99], [4.41, 3.69, 26.28], [5.51, 10.78, 38.15], [5.71, 9.06, 37.55], [3.82, 11.52, 37.51], [0.71, 9.78, 37.02], [5.33, 9.28, 35.75], [0.26, 10.02, 35.19], [3.61, 10.03, 35.16], [0.54, 8.27, 34.6], [6.48, 10.28, 33.37], [0.07, 8.52, 32.79], [4.76, 11.02, 32.79], [1.7, 9.27, 32.2], [6.29, 8.79, 30.98], [1.22, 9.52, 30.37], [4.56, 9.53, 30.41], [2.84, 10.27, 29.8], [0.73, 9.75, 28.54], [2.39, 10.52, 28.01], [5.68, 10.53, 28.14], [3.96, 11.33, 27.47], [0.14, 0.79, 38.15], [0.35, 11.56, 37.55], [5.16, 1.53, 37.51], [2.05, 12.28, 37.02], [6.67, 11.78, 35.75], [1.6, 0.03, 35.19], [4.95, 0.04, 35.16], [1.88, 10.77, 34.6], [1.12, 0.29, 33.37], [1.41, 11.02, 32.79], [6.1, 1.03, 32.79], [3.04, 11.76, 32.21], [0.93, 11.28, 30.98], [2.56, 12.03, 30.39], [5.91, 12.02, 30.39], [4.19, 0.28, 29.78], [2.07, 12.3, 28.59], [3.69, 0.62, 27.99], [0.36, 0.57, 28.07], [5.36, 1.29, 27.38], [1.48, 3.28, 38.15], [1.69, 1.57, 37.55], [6.5, 4.03, 37.51], [3.39, 2.29, 37.02], [1.31, 1.79, 35.75], [2.94, 2.53, 35.19], [6.29, 2.53, 35.16], [3.22, 0.78, 34.6], [2.46, 2.79, 33.37], [2.75, 1.03, 32.79], [0.74, 3.53, 32.79], [4.38, 1.77, 32.21], [2.29, 1.29, 30.98], [3.93, 2.03, 30.39], [0.55, 2.02, 30.42], [5.56, 2.77, 29.8], [3.46, 2.35, 28.61], [5.1, 3.08, 27.96], [1.7, 3.06, 28.08], [0.04, 3.79, 27.34], [2.82, 5.78, 38.15], [3.03, 4.07, 37.55], [1.14, 6.53, 37.51], [4.73, 4.78, 37.02], [2.65, 4.28, 35.75], [4.28, 5.03, 35.19], [0.92, 5.03, 35.16], [4.56, 3.27, 34.6], [3.8, 5.28, 33.37], [4.09, 3.53, 32.79], [2.08, 6.03, 32.79], [5.72, 4.27, 32.23], [3.63, 3.78, 30.99], [5.26, 4.52, 30.42], [1.9, 4.52, 30.46], [0.18, 5.27, 29.93], [4.84, 4.79, 28.62], [6.57, 5.45, 28.12], [3.06, 5.53, 28.15], [1.36, 6.17, 27.56], [4.17, 8.28, 38.15], [4.37, 6.57, 37.55], [2.48, 9.02, 37.51], [6.07, 7.28, 37.02], [3.99, 6.78, 35.75], [5.62, 7.52, 35.19], [2.27, 7.53, 35.16], [5.9, 5.77, 34.6], [5.14, 7.78, 33.37], [5.43, 6.03, 32.79], [3.42, 8.52, 32.79], [0.36, 6.78, 32.22], [4.95, 6.29, 31.0], [6.59, 7.04, 30.41], [3.23, 7.04, 30.42], [1.52, 7.78, 29.79], [6.13, 7.23, 28.6], [1.04, 7.94, 27.93], [4.36, 7.97, 28.02], [2.66, 8.8, 27.28]], "largest_force_eV_per_A": 0.027}, "notes_on_the_results": {"known_limit": "Against measurements of liquid metals on crystals with a gap, this method's works of separation did worse than predicting no change. They are those of ideal, clean faces, and can be many times the measured ones, above all on diamond, SiC and nitrides. Our DFT code often warns that a k-mesh, which is shifted off Γ, lacks the crystal's symmetry. For 107 bulk crystals with that warning, the HSE06 gaps were within 0.1 eV of VASP's. Its effect on the slabs is untested. "}, "run_times": ["structure search with the learned potential PET-MAD and D3 (228 atoms): 730 s on 16 vCPUs (AMD EPYC).", "r²SCAN+rVV10 potentials and edges of a bulk crystal in our DFT code (32 atoms): 22 s on 16 vCPUs (Intel Xeon).", "HSE06 band edges of a bulk crystal in our DFT code (32 atoms): 7 s on 60 vCPUs (AMD EPYC).", "r²SCAN+rVV10 relaxation of a slab in our DFT code, 5 runs (100 to 228 atoms): 101 to 1,808 s each on 16 vCPUs (AMD EPYC, Intel Xeon).", "r²SCAN+rVV10 single point of a slab in our DFT code, 2 runs (228 atoms): 509 to 624 s each on 60 vCPUs (AMD EPYC).", "r²SCAN+rVV10 single point of a slab in our DFT code, 3 runs (100 to 128 atoms): 184 to 563 s each on 16 vCPUs (AMD EPYC, Intel Xeon)."]}